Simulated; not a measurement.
{"material": "Pm-3m YPd₃(100) on Fm-3m CaS(100)", "family": "metals on semiconductors and insulators", "design": {"substrate": "CaS", "film": "YPd3", "fit": 1}, "method": "One abrupt interface between two stoichiometric slabs in vacuum, at 0 K, with the film strained to the substrate. Indices are on the axes of each space group's standard setting. Each crystal was relaxed beforehand in r²SCAN+rVV10 in VASP. The learned potential PET-MAD ranked its faces and endings, and with D3 chose the arrangement, and but for magnetic metals and some other magnets set the film's thinning and inner displacements and each slab's far face, which DFT holds as they are. r²SCAN+rVV10 in our DFT code (PAW, 480 eV, dipole correction) relaxed up to 6 Å on each side of the interface, and the same atoms of each slab alone, for up to three pairs of endings. The values are those of the pair with the highest work of separation less the cost of its two cuts, which is the potential's less what the bare slabs gain in DFT. Band edges are those of the unstrained bulk crystals in HSE06, plus any spin–orbit shift from r²SCAN in VASP, lined up by the atoms' potentials in each slab's middle, and followed to the interface along any field there.", "check_against_measurements": {"summary": "The barriers were compared with published measurements on 249 pairs, whatever face was measured and with a pair's two barriers related by its measured gap, and were 0.45 eV off for electrons and 0.53 for holes (root mean square), with the largest misses on wide gaps. Their differences between two substrates under one metal beat predicting none, though for electrons only narrowly without the gaps of over 5 eV, but those between two metals on one substrate didn't: they were 0.44 eV off against 0.38, though 70% of those measured at 0.2 eV or more had the right sign. The works were compared with those of 62 pairs, mostly from liquid drops on ceramics or glass and then raised by 28% (the median by which the solid metals' calculated surface energies exceed their liquids' measured surface tensions), and were 0.76 J/m² too high on average, most of all on nitrides, SiC and diamond, and their differences were worse than predicting none (1.04 against 0.54 J/m²). The dipole is unchecked. Where two metals' barriers were calculated to differ by 0.65 eV or more, the measured difference was typically a third of that, so a ranking of metals is the calculation's, and may not hold in real contacts. The 25 electron barriers that were calculated at 0.6 eV or less, with 1.5 eV or more for holes, were 0.5 eV too low on average. About a fifth of the library was added after this comparison: most of its magnets, ordered alloys and semimetals, every crystal of over 24 atoms, and those with Pr, Nd or a noble gas. Eleven electron barriers with those metals, seven of them Cr's, were then 0.77 eV off, or 0.43 without Cr on BN, which was 2.2 eV too low. Three more were stopped unfinished.", "properties": {"electron barrier": {"bar": "missed, with an error in a change of substrate of 0.63 eV, against a bar of 0.40 and 1.31 for predicting no change", "least_change_taken_as_resolved": "0.65 eV"}, "hole barrier": {"bar": "missed, with an error in a change of substrate of 0.80 eV, against a bar of 0.40 and 1.71 for predicting no change", "least_change_taken_as_resolved": "0.8 eV"}}, "failed": {"a barrier's change between two metals on one substrate": "an error of 0.44 eV, against a bar of 0.40 and 0.38 for predicting no change", "work of separation": "an error in a change of 1.04 J/m², against a bar of 0.45 and 0.54 for predicting no change"}}, "known_limit": "Against measurements of liquid metals on crystals with a gap, this method's works of separation did worse than predicting no change. They are those of ideal, clean faces, and can be many times the measured ones, above all on diamond, SiC and nitrides. Our DFT code often warns that a k-mesh, which is shifted off Γ, lacks the crystal's symmetry. For 107 bulk crystals with that warning, the HSE06 gaps were within 0.1 eV of VASP's. Its effect on the slabs is untested.", "warnings": ["Nothing tests how far the two crystals would react in time, or whether this interface could be grown. Other faces, endings or oxygen contents can give very different values."], "substrate": {"formula": "CaS", "space_group": "Fm-3m", "lattice_lengths_A": [5.684, 5.684, 5.684], "face": "(100)", "cells_in_the_ending": 1, "outer_planes_before_relaxing": "CaS, CaS at 2.8 Å", "on_the_relaxed_bare_face": "each element's outermost atom lies at a depth of 0.0 Å for S and 0.1 Å for Ca", "hse06_gap_eV": 3.4, "r2scan_rvv10_gap_without_spin_orbit_coupling_eV": 2.75, "spin_orbit_coupling_included": false, "bare_ionisation_energy_eV": 5.34, "bare_electron_affinity_eV": 1.94}, "film": {"formula": "YPd3", "space_group": "Pm-3m", "lattice_lengths_A": [4.083, 4.083, 4.083], "face": "(100)", "cells_in_the_ending": 1, "outer_planes_before_relaxing": "YPd, Pd₂ at 2.0 Å", "on_the_relaxed_bare_face": "each element's outermost atom lies at a depth of 0.0 Å for Y and 0.2 Å for Pd", "note": "The lattice lengths are the unstrained crystal's, and the bare levels the strained film's.", "bare_work_function_eV": 3.77}, "fit": "1 cell of YPd₃(100) on 1 of CaS(100), with [001] along [011], in 16.2 Å² and 26 atoms; the film is strained by −1.6% and −1.6% in the plane and +1.6% along its normal", "values": {"electron_barrier_eV": 0.9, "hole_barrier_eV": 2.5, "work_of_separation_J_per_m2": 1.49, "shortest_distance_across_A": 2.77, "interface_dipole_eV": 0.93}, "standard_errors": {}, "definitions": {"electron_barrier_eV": "The substrate's conduction edge less the Fermi level.", "hole_barrier_eV": "The Fermi level less the substrate's valence edge.", "work_of_separation_J_per_m2": "The energy to part the interface into two relaxed slabs, with the film still strained.", "shortest_distance_across_A": "The shortest distance between an atom of the substrate and one of the film.", "interface_dipole_eV": "How far joining raises the film's levels against the substrate's, from where a common vacuum level puts them."}, "search": ["the learned potential PET-MAD, with D3's dispersion, relaxed 32 placings of 2 pairs of endings, and has a work of separation of 1.69 J/m² for this one", "CaS ends, before relaxing and in one cell of its face, in CaS, CaS at 2.8 Å", "YPd₃ ends, before relaxing and in one cell of its face, in YPd, Pd₂ at 2.0 Å"], "other_endings": ["in the same DFT with YPd₃ ending in Pd₂, YPd at 2.0 Å, which ranks 0.13 J/m² behind: electron barrier 0.68 eV, hole barrier 2.72 eV, dipole +2.26 eV and work of separation 1.37 J/m², with a bare work function of 4.88 eV for YPd₃ and Pd–S nearest across (its joined cell's furthest atom, of S, moved 0.12 Å)"], "bonding": "shortest distance across 2.77 Å (Y–S, the film's atom first); contacts within 1.17 times their covalent radii and 0.7 Å of both atoms' shortest: Y–S 6.2 per nm² at 2.77 Å, Pd–Ca 6.2 per nm² at 3.06 Å", "structure": {"cell_A": [[4.019, 0.0, 0.0], [0.0, 4.019, 0.0], [0.0, 0.0, 44.8]], "symbols": "Ca S Ca S Ca S Ca S Ca S Ca S Ca S Pd Pd Y Pd Pd Pd Y Pd Pd Pd Y Pd", "substrate_atoms": 14, "positions_from_the_learned_potential_A": [[0.0, 4.02, 7.35], [2.01, 2.01, 7.27], [2.01, 2.01, 10.11], [0.0, 4.02, 10.14], [0.0, 0.0, 12.97], [2.01, 2.01, 12.97], [2.01, 2.01, 15.81], [0.0, 0.0, 15.81], [0.0, 0.0, 18.65], [2.01, 2.01, 18.65], [2.01, 2.01, 21.47], [4.02, 4.02, 21.5], [4.02, 4.02, 24.35], [2.01, 2.01, 24.31], [4.02, 2.0, 37.53], [2.01, 4.01, 37.53], [2.01, 2.0, 35.54], [0.0, 4.01, 35.51], [0.0, 2.0, 33.45], [2.01, 4.01, 33.45], [2.01, 2.0, 31.4], [0.0, 4.01, 31.41], [0.0, 2.0, 29.32], [2.01, 4.01, 29.32], [2.01, 2.0, 27.05], [4.02, 4.01, 27.46]], "relaxed_positions_A": [[0.0, 4.02, 7.35], [2.01, 2.01, 7.27], [2.01, 2.01, 10.11], [0.0, 4.02, 10.14], [0.0, 0.0, 12.97], [2.01, 2.01, 12.97], [2.01, 2.01, 15.81], [0.0, 0.0, 15.81], [0.0, 0.0, 18.65], [2.01, 2.01, 18.65], [2.01, 2.01, 21.48], [4.02, 4.02, 21.5], [4.02, 4.02, 24.37], [2.01, 2.01, 24.31], [4.02, 2.01, 37.46], [2.01, 4.02, 37.46], [2.01, 2.01, 35.47], [0.0, 4.02, 35.44], [0.0, 2.01, 33.38], [2.01, 4.02, 33.38], [2.01, 2.01, 31.33], [0.0, 4.02, 31.34], [0.0, 2.01, 29.28], [2.01, 4.02, 29.28], [2.01, 2.01, 27.08], [4.02, 4.02, 27.44]], "largest_force_eV_per_A": 0.023}, "run_times": ["structure search with the learned potential PET-MAD and D3 (26 atoms): 92 s on 16 vCPUs (AMD EPYC).", "r²SCAN+rVV10 potentials and edges of a bulk crystal in our DFT code (2 atoms): 4 s on 16 vCPUs (AMD EPYC).", "HSE06 band edges of a bulk crystal in our DFT code (2 atoms): 10 s on 16 vCPUs (Intel Xeon).", "r²SCAN+rVV10 relaxation of a slab in our DFT code, 5 runs (12 to 26 atoms): 19 to 135 s each on 16 vCPUs (AMD EPYC, Intel Xeon).", "r²SCAN+rVV10 single point of a slab in our DFT code, 5 runs (12 to 26 atoms): 14 to 104 s each on 16 vCPUs (AMD EPYC, Intel Xeon)."]}